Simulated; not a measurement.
{"series": "Ordered monolayers: R = 1H,1H,2H,2H-perfluorohexyl; bare NiAl(110); 2.47 molecules per nm²", "what_changes": "the head", "about": "These values are gathered from the members' own records, and the series may have further members that aren't given here. A pair of members is compared in the methods that have both. The methods disagree on it if two put it in opposite orders, each by more than any stated margin, and it's otherwise too close to tell if one is within that margin. Signs are counted likewise. A percentage is null where the mean size is within the margin. Agreement between methods doesn't show that they're right.", "quantities": [{"quantity": "the energy of the equation, per molecule, in eV", "methods_and_checks": ["Plane-wave PAW DFT in VASP 6.6.1, at 0 K with no vibrations. rev-vdW-DF2 relaxed the structures, and r²SCAN+rVV10, optB88-vdW and BEEF-vdW are single points on those. These calculations missed our marks against measured monolayers, as their changes of work function are off by 69 to 87%, mostly too negative, and their energies are unchecked. A second, harder search of 55 random layers found a packing over 0.1 eV lower for 3 of them, by up to 0.3 eV (16%). It moved their changes of work function, which depend strongly on the packing, by about 0.14 eV (12%) on average, and by up to 1.6 eV."], "members": [{"member": "R–COOH → RCOO* + ½ H₂", "rev-vdW-DF2": -1.86, "r²SCAN+rVV10": -1.95, "optB88-vdW": -2.22, "BEEF-vdW": -1.79}, {"member": "R–PO(OH)₂ → RPO₃H* + ½ H₂", "rev-vdW-DF2": -2.59, "r²SCAN+rVV10": -2.71, "optB88-vdW": -2.98, "BEEF-vdW": -2.45}, {"member": "R–SH → RS* + ½ H₂", "rev-vdW-DF2": -1.52, "r²SCAN+rVV10": -1.69, "optB88-vdW": -1.73, "BEEF-vdW": -1.26}], "agreement": {"margin": 0.1, "all methods": {"on_each_member's_sign": {"agree": 3, "disagree": 0}, "on_each_pair's_order": {"agree": 3, "disagree": 0}}, "r²SCAN+rVV10 against rev-vdW-DF2": {"on_each_member's_sign": {"agree": 3, "disagree": 0}, "on_each_pair's_order": {"agree": 3, "disagree": 0}, "mean_difference": -0.127, "mean_absolute_difference_as_percent_of_the_mean_size": 6.4, "mean_absolute_difference_in_changes_between_members_as_percent_of_their_mean_size": 7.5}, "optB88-vdW against rev-vdW-DF2": {"on_each_member's_sign": {"agree": 3, "disagree": 0}, "on_each_pair's_order": {"agree": 3, "disagree": 0}, "mean_difference": -0.32, "mean_absolute_difference_as_percent_of_the_mean_size": 16.1, "mean_absolute_difference_in_changes_between_members_as_percent_of_their_mean_size": 16.8}, "BEEF-vdW against rev-vdW-DF2": {"on_each_member's_sign": {"agree": 3, "disagree": 0}, "on_each_pair's_order": {"agree": 3, "disagree": 0}, "mean_difference": 0.157, "mean_absolute_difference_as_percent_of_the_mean_size": 7.9, "mean_absolute_difference_in_changes_between_members_as_percent_of_their_mean_size": 17.8}}}, {"quantity": "the change of work function, in eV", "methods_and_checks": ["Plane-wave PAW DFT in VASP 6.6.1, at 0 K with no vibrations. rev-vdW-DF2 relaxed the structures, and r²SCAN+rVV10, optB88-vdW and BEEF-vdW are single points on those. These calculations missed our marks against measured monolayers, as their changes of work function are off by 69 to 87%, mostly too negative, and their energies are unchecked. A second, harder search of 55 random layers found a packing over 0.1 eV lower for 3 of them, by up to 0.3 eV (16%). It moved their changes of work function, which depend strongly on the packing, by about 0.14 eV (12%) on average, and by up to 1.6 eV."], "members": [{"member": "R–COOH → RCOO* + ½ H₂", "rev-vdW-DF2": -0.93, "r²SCAN+rVV10": -1.05, "optB88-vdW": -0.93, "BEEF-vdW": -0.86}, {"member": "R–PO(OH)₂ → RPO₃H* + ½ H₂", "rev-vdW-DF2": -0.79, "r²SCAN+rVV10": -0.87, "optB88-vdW": -0.77, "BEEF-vdW": -0.73}, {"member": "R–SH → RS* + ½ H₂", "rev-vdW-DF2": -0.09, "r²SCAN+rVV10": -0.17, "optB88-vdW": -0.04, "BEEF-vdW": -0.01}], "agreement": {"margin": 0.3, "all methods": {"on_each_member's_sign": {"agree": 2, "disagree": 0, "too_close_to_tell": 1}, "on_each_pair's_order": {"agree": 2, "disagree": 0, "too_close_to_tell": 1}}, "r²SCAN+rVV10 against rev-vdW-DF2": {"on_each_member's_sign": {"agree": 2, "disagree": 0, "too_close_to_tell": 1}, "on_each_pair's_order": {"agree": 2, "disagree": 0, "too_close_to_tell": 1}, "mean_difference": -0.0933, "mean_absolute_difference_as_percent_of_the_mean_size": 15.5, "mean_absolute_difference_in_changes_between_members_as_percent_of_their_mean_size": 4.8}, "optB88-vdW against rev-vdW-DF2": {"on_each_member's_sign": {"agree": 2, "disagree": 0, "too_close_to_tell": 1}, "on_each_pair's_order": {"agree": 2, "disagree": 0, "too_close_to_tell": 1}, "mean_difference": 0.0233, "mean_absolute_difference_as_percent_of_the_mean_size": 3.9, "mean_absolute_difference_in_changes_between_members_as_percent_of_their_mean_size": 6.0}, "BEEF-vdW against rev-vdW-DF2": {"on_each_member's_sign": {"agree": 2, "disagree": 0, "too_close_to_tell": 1}, "on_each_pair's_order": {"agree": 2, "disagree": 0, "too_close_to_tell": 1}, "mean_difference": 0.07, "mean_absolute_difference_as_percent_of_the_mean_size": 11.6, "mean_absolute_difference_in_changes_between_members_as_percent_of_their_mean_size": 2.4}}}]}